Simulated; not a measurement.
{"property": "segregation of a dopant, solute or vacancy to a planar fault", "host": "GaN", "host_structure": "wurtzite", "fault": "inversion domain boundary of the type IDB* on (1 0 -1 0)", "guest": "Sn on a site of Ga, at a charge of +1", "series": ["Guests on sites of Ga at the inversion domain boundary of the type IDB* on (1 0 -1 0) in wurtzite GaN"], "definition": "A segregation energy is that of the cell with the guest at a site, less that with it at the reference, 7.4 Å from the fault's middle. A negative one means that the fault binds the guest. The two elements change places across the boundary, and one side is shifted by c/2, so that as built no like atoms bond. The cell has a uniform background of opposite charge, and no free carriers. The record is for this charge alone, which needn't be the stable one.", "method": "r²SCAN, with plane waves and PAW, in a fixed periodic cell of 288 sites, in which the faults lie 17 Å apart and the guest 9.6 Å from its images. The learned potential PET-MAD, which knows no charge, relaxed 24 starts, with the guest or its neighbours pushed off each site. r²SCAN relaxed every atom, from each ideal site, shaken and without symmetry. The plane waves faded out smoothly about a cutoff of 510 eV, with Gaussian smearing of 0.01 eV, and energies are taken to zero width. The k-mesh was 2×2×1, shifted off Γ. The DFT code's search for lower electronic states ran on each final structure, and included magnetic ones. HSE06 and PBEsol repeated the main sites as single points on r²SCAN's structures, at 480 and 480 eV. The structures were scaled by 1.000 for PBEsol, which brings the pure host to that functional's own volume. There is no spin–orbit coupling, and no vibration or temperature. Neighbours are listed out to 2.37 Å, or to 1.22 times the nearest one's distance if that is more.", "known_errors": "No segregation energy has been checked against a measurement. Wider or longer cells moved ten guests' energies by 0.003 eV (3%) on average, and at most by 0.019. A search with about three times the starts, and harder shakes, changed one of 32 cases drawn at random by over 0.01 eV: an interstitial H, by 0.08. None of those guests had a lone pair.", "segregation_energy_on_the_site_nearest_the_fault's_middle_eV": {"r2SCAN": 0.075, "HSE06": 0.085, "PBEsol": 0.063}, "agreement": "The methods agree on the sign. They span 0.022, or 30% of their mean size.", "lowest_site_near_the_fault": {"height_ang": -4.61, "segregation_energy_eV": {"r2SCAN": -0.013, "HSE06": -0.013, "PBEsol": -0.012}}, "sites": [{"height_ang": -0.98, "segregation_energy_eV": {"r2SCAN": 0.075, "HSE06": 0.085, "PBEsol": 0.063}, "r2SCAN": {"without_the_guest": {"neighbours_ang": "2 N at 1.928, 1 N at 1.948, 1 N at 1.982", "bader_charge_e": 1.67}, "neighbours_ang": "2 N at 2.028, 1 N at 2.040, 1 N at 2.089", "move_off_the_site_ang": 0.06, "bader_charge_e": 2.05, "gap_on_a_mesh_that_misses_the_band_edges_eV": 2.83}}, {"height_ang": -1.85, "segregation_energy_eV": {"r2SCAN": -0.006, "HSE06": -0.007, "PBEsol": -0.004}, "r2SCAN": {"without_the_guest": {"neighbours_ang": "2 N at 1.925, 1 N at 1.945, 1 N at 1.955", "bader_charge_e": 1.68}, "neighbours_ang": "2 N at 2.022, 2 N at 2.048", "move_off_the_site_ang": 0.01, "bader_charge_e": 2.08, "gap_on_a_mesh_that_misses_the_band_edges_eV": 2.87}}, {"height_ang": -3.71, "segregation_energy_eV": {"r2SCAN": 0.031}, "r2SCAN": {"without_the_guest": {"neighbours_ang": "2 N at 1.944, 2 N at 1.952", "bader_charge_e": 1.67}, "neighbours_ang": "2 N at 2.040, 2 N at 2.050", "move_off_the_site_ang": 0.01, "bader_charge_e": 2.05, "gap_on_a_mesh_that_misses_the_band_edges_eV": 2.83}}, {"height_ang": -4.61, "segregation_energy_eV": {"r2SCAN": -0.013, "HSE06": -0.013, "PBEsol": -0.012}, "r2SCAN": {"without_the_guest": {"neighbours_ang": "3 N at 1.945, 1 N at 1.955", "bader_charge_e": 1.67}, "neighbours_ang": "3 N at 2.041, 1 N at 2.055", "move_off_the_site_ang": 0.0, "bader_charge_e": 2.05, "gap_on_a_mesh_that_misses_the_band_edges_eV": 2.86}}, {"height_ang": -6.46, "segregation_energy_eV": {"r2SCAN": 0.006}, "r2SCAN": {"without_the_guest": {"neighbours_ang": "3 N at 1.946, 1 N at 1.953", "bader_charge_e": 1.67}, "neighbours_ang": "3 N at 2.042, 1 N at 2.054", "move_off_the_site_ang": 0.0, "bader_charge_e": 2.05, "gap_on_a_mesh_that_misses_the_band_edges_eV": 2.86}}, {"height_ang": -7.37, "role": "the reference", "stands_at_eV": 0.0, "r2SCAN": {"without_the_guest": {"neighbours_ang": "3 N at 1.945, 1 N at 1.954", "bader_charge_e": 1.67}, "neighbours_ang": "3 N at 2.042, 1 N at 2.054", "move_off_the_site_ang": 0.0, "bader_charge_e": 2.05, "gap_on_a_mesh_that_misses_the_band_edges_eV": 2.87}}], "clean_fault_r2SCAN": {"energy_mJ_per_m2": 323, "expansion_along_the_normal_ang": 0.044, "volume_for_each_site_ang3": 11.41}, "perfect_crystal_r2SCAN": {"space_group": "P6_3mc (186)", "unstrained_cell_to_which_the_indices_refer": {"a_ang": 3.184, "b_ang": 3.184, "c_ang": 5.184, "alpha": 90.0, "beta": 90.0, "gamma": 120.0}, "bulk_modulus_at_fixed_shape_and_sites_GPa": 197, "unstrained_gap_eV": 2.37}, "structures_r2SCAN": {"about": "The atoms are those nearest the guest, in Å from it, with z along the fault's normal.", "cell_ang": [[9.551, 0.0, 0.0], [0.0, 10.369, 0.0], [0.0, 0.0, 33.174]], "at_a_height_of_-0.98_ang": ["Sn 0.000 0.000 0.000", "N -1.681 0.611 -0.957", "N 1.681 0.611 -0.957", "N 0.000 -0.028 2.040", "N 0.000 -2.089 0.023", "Ga 0.000 -2.040 2.002", "N 0.000 3.093 0.000", "Ga -1.623 2.574 -0.916", "Ga 1.623 2.574 -0.916", "Ga 3.226 -0.066 -0.005", "Ga -3.226 -0.066 -0.005", "Ga -1.613 -0.086 -2.806", "Ga 1.613 -0.086 -2.806", "Ga -1.612 -2.695 -0.899", "Ga 1.612 -2.695 -0.899", "Ga -1.626 0.637 2.877", "Ga 1.626 0.637 2.877"], "at_the_reference": ["Sn 0.000 0.000 0.000", "N 1.669 0.661 0.972", "N -1.669 0.661 0.972", "N 0.000 0.661 -1.933", "N 0.000 -2.054 0.000", "N 0.000 3.193 0.000", "Ga 3.225 -0.017 -0.005", "Ga -3.225 -0.017 -0.005", "Ga 1.616 2.634 0.940", "Ga -1.616 2.634 0.940", "Ga 0.000 2.634 -1.874", "Ga 1.624 -2.643 0.943", "Ga -1.624 -2.642 0.943", "Ga 0.000 -2.641 -1.883", "Ga 1.624 -0.016 -2.812", "Ga -1.624 -0.016 -2.812", "Ga 1.612 -0.013 2.824", "Ga -1.613 -0.013 2.824"]}, "run_times": ["r²SCAN relaxation of the perfect crystal, in the DFT code (4 atoms): 12 s on 8 vCPUs (AMD EPYC).", "a search of a boundary's structures on the learned potential PET-MAD (48 atoms): 48 s on 16 vCPUs (AMD EPYC).", "r²SCAN relaxation of a fault, with single points of it and of the perfect crystal, in the DFT code (48 atoms): 442 s on 16 vCPUs (AMD EPYC).", "a search of a guest's sites and forms on the learned potential PET-MAD (288 atoms): 178 s on 16 vCPUs (AMD EPYC).", "r²SCAN runs of the wide cell without a guest, in the DFT code, 2 runs (288 atoms): 43 to 311 s each on 16 vCPUs (AMD EPYC, Intel Xeon).", "r²SCAN relaxation and single point of a guest at one site, in the DFT code, 6 runs (288 atoms): 595 to 1,602 s each on 16 vCPUs (AMD EPYC, Intel Xeon).", "HSE06 single points on r²SCAN's structures, in the DFT code (288 atoms): 3,705 s on 32 vCPUs (Intel Xeon).", "PBEsol search for the perfect crystal's volume, in the DFT code (4 atoms): 4 s on 8 vCPUs (AMD EPYC).", "PBEsol single points on r²SCAN's structures, in the DFT code, 4 runs (288 atoms): 302 to 642 s each on 16 vCPUs (AMD EPYC 9755, Intel Xeon 6975P-C)."]}